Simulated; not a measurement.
{"subject": "Diffusion of the Mo vacancy along the coincidence interface of tetragonal MoSi2(110) with N-terminated TiN(111)", "series": ["Vacancies, alone or with a guest, diffusing along the coincidence interface of tetragonal MoSi2(110) with N-terminated TiN(111), in which the moving element changes", "Diffusion of the Mo vacancy along interfaces of MoSi2 (C11b), in which the liner or cap changes"], "method": "Plane-wave PAW r²SCAN, at a cutoff of 510 eV, with no spin–orbit coupling, zero-point energy, tunnelling or entropy. The periodic cell has 141 sites and one defect, 9.0 Å from its images. Its size is fixed, as are the atoms at its second interface, 14.2 Å away through the MoSi2 and 9.4 Å on the other side. The perfect crystal's cell has 81 sites, and meshes that are about as dense. The perfect crystal's lowest form was also relaxed in r²SCAN in a cell of 432 sites. That changes its lowest energy by +0.00 eV in r²SCAN, +0.00 eV in PBEsol and +0.00 eV in RPBE, and the segregation energies count from there. The perfect crystal's barriers are still the smaller cell's. A learned potential proposed the defect's forms and the hops between them, some of several atoms at once, from 4.5 Å into the MoSi2, where heights are negative, to 1.0 Å beyond the interface. An optimiser of ours then relaxed on r²SCAN's forces the forms that might be lowest, and the forms and saddles of the lowest routes, aiming at 0.03 eV/Å, on 6 k-points and with a Gaussian smearing of 0.25 eV. Those runs had no spin. Hops in which atoms pass from site to site in a ring round the cell, or that take an antisite about half its width from the rest of the defect, were left out. Each relaxed hop was traced from end to end, in steps that move no atom by more than about 1 Å, so a short one may have no points but its ends and its top. No frequencies were calculated. Each energy is a single point on 35 k-points, with a search for lower electronic states, extrapolated from a smearing of 0.15 eV. There the program solves a few k-points and interpolates to the rest, and the search's trials take a coarser mesh. The other methods are such single points on r²SCAN's deciding structures, on 35 k-points, scaled to their own volume of MoSi2: PBEsol (480 eV, lengths × 0.9978) and RPBE (480 eV, lengths × 1.0101). Lengths, charges and moments are r²SCAN's. A route is a chain of hops that carries the defect on without end, at least partly along the named direction, and its migration barrier is its highest point over that defect's lowest form. Either element could hop into the vacancy, making antisites near it (up to three in the search's starts), so the defect is any such group that lacks one Mo atom, and it travels whole. Routes that need a second vacancy are left out. The clean interface has the crystal's composition, and a strongly bound defect may mean that a real one doesn't. Each migration barrier counts from the lowest state in its own cell, so where the interface binds the mover it can have a higher one than the crystal and still carry more.", "known_errors": "In random cases without a gap, a second search, twice as hard and on another potential, changed the easiest direction's value by 0.03 eV on average (2% of the mean value), and by over 0.1 eV in 4 of 32, and the other direction's by 0.02 eV on average (1% of the mean value), and by over 0.1 eV in 3 of 32. In tests, mostly of metals' grain boundaries, a new search in a cell of about twice the area changed the easiest direction's value by 0.15 eV on average (8% of the mean value), and by over 0.1 eV in 7 of 12, and the other direction's by 0.13 eV on average (6% of the mean value), and by over 0.1 eV in 3 of 11. One ordered boundary or interface at 0 K isn't a real one, which is more disordered and has many routes. In MoSi2 and WSi2 a defect's energy can converge slowly with the cell's size. So a weak binding's sign may differ at a lower coverage. ", "lab_check": "This sort missed its lab check, of activation energies along wires' interfaces. Differences between liners or caps were off by 0.39 eV, or 128% of their measured size. Real liners and caps are often amorphous, and ours are crystals.", "clean_interface": {"method": "r²SCAN", "surface_cells_of_wire_and_partner": [4, 9], "angle_between_their_shortest_lattice_vectors_deg": 0.1, "wire_strain_percent": 0, "partner_principal_strains_percent": [0.9, 0.6], "wire_thickness_A": 14.2, "partner_thickness_A": 9.4, "wire_atoms_in_a_full_layer": 12, "wire_atoms_added_at_the_interface": 6, "wires_outer_layers": [{"atoms": 6, "spacing_from_the_partners_first_layer_A": 0.97}, {"atoms": 12, "spacing_from_the_partners_first_layer_A": 3.25}], "pairs_across_the_interface": {"Mo-N": {"shortest_A": 2.11, "within_2.7_A": {"pairs_per_nm2": 8.5, "mean_A": 2.15}}, "Mo-Ti": {"shortest_A": 2.66, "within_3.77_A": {"pairs_per_nm2": 8.5, "mean_A": 2.81}}, "Si-N": {"shortest_A": 1.81, "within_2.18_A": {"pairs_per_nm2": 16.9, "mean_A": 1.86}}, "Si-Ti": {"shortest_A": 2.41, "within_3.25_A": {"pairs_per_nm2": 14.1, "mean_A": 2.8}}}, "work_of_separation_J_m2": 3.15, "parted_face": "The faces keep the interface's own arrangement or number of atoms, so they aren't both perfect.", "work_of_adhesion_against_a_perfect_face_J_m2": 2.27, "work_of_parting_one_layer_within_the_wire_J_m2": 4.23, "found_by": "learned potentials' searches over translations and the number of the wire's formula units, with the lowest forms relaxed in r²SCAN. The orientation and termination were chosen, and the interface was kept sharp."}, "doubts": ["Some of these results are doubtful; see the notes after them."], "in_the_perfect_crystal": [{"defect": "the Mo vacancy", "searched": {"PET-MAD": {"starts": 284, "forms": 222, "paths": 147}, "r²SCAN": {"forms": 8, "paths": 6, "further_tops_looked_at": 8}}, "forms": [{"form": "A", "emptiest_Mo_site_before_it_was_emptied": {"neighbours_A": {"Si": [2.6, 2.6, 2.6, 2.6, 2.6, 2.6, 2.6, 2.6, 2.62, 2.62], "Mo": [3.2, 3.2, 3.2, 3.2]}, "next_atom_beyond_those_A": 4.14, "Voronoi_volume_A3": 13.3}, "nearest_atom_to_that_site_now_A": 2.54, "over_the_lowest_form_eV": {"r²SCAN": 0.0}}, {"form": "B", "antisites": ["Si on Mo, 2.6 Å from the empty site"], "element_of_the_empty_site": "Si", "emptiest_Si_site_before_it_was_emptied": {"neighbours_A": {"Si": [2.58, 2.63, 2.63, 2.63, 2.63, 3.2, 3.2, 3.2, 3.2], "Mo": [2.6, 2.6, 2.6, 2.6, 2.62]}, "next_atom_beyond_those_A": 4.11, "Voronoi_volume_A3": 13.4}, "nearest_atom_to_that_site_now_A": 2.43, "over_the_lowest_form_eV": {"r²SCAN": 2.74}}, {"form": "C", "antisites": ["Si on Mo, 5.2 Å from the empty site"], "element_of_the_empty_site": "Si", "emptiest_Si_site_before_it_was_emptied": {"neighbours_A": {"Si": [2.58, 2.63, 2.63, 2.63, 2.63, 3.2, 3.2, 3.2, 3.2], "Mo": [2.6, 2.6, 2.6, 2.6, 2.62]}, "next_atom_beyond_those_A": 4.11, "Voronoi_volume_A3": 13.4}, "nearest_atom_to_that_site_now_A": 1.96, "over_the_lowest_form_eV": {"r²SCAN": 2.91}}, {"form": "D", "antisites": ["Si on Mo, 4.1 Å from the empty site"], "element_of_the_empty_site": "Si", "emptiest_Si_site_before_it_was_emptied": {"neighbours_A": {"Si": [2.58, 2.63, 2.63, 2.63, 2.63, 3.2, 3.2, 3.2, 3.2], "Mo": [2.6, 2.6, 2.6, 2.6, 2.62]}, "next_atom_beyond_those_A": 4.11, "Voronoi_volume_A3": 13.4}, "nearest_atom_to_that_site_now_A": 2.43, "over_the_lowest_form_eV": {"r²SCAN": 3.08}}, {"form": "E", "antisites": ["Si on Mo, 5.2 Å from the empty site"], "element_of_the_empty_site": "Si", "emptiest_Si_site_before_it_was_emptied": {"neighbours_A": {"Si": [2.58, 2.63, 2.63, 2.63, 2.63, 3.2, 3.2, 3.2, 3.2], "Mo": [2.6, 2.6, 2.6, 2.6, 2.62]}, "next_atom_beyond_those_A": 4.11, "Voronoi_volume_A3": 13.4}, "nearest_atom_to_that_site_now_A": 2.47, "over_the_lowest_form_eV": {"r²SCAN": 3.1}}, {"form": "F", "antisites": ["Si on Mo, 5.2 Å from the empty site"], "element_of_the_empty_site": "Si", "emptiest_Si_site_before_it_was_emptied": {"neighbours_A": {"Si": [2.58, 2.63, 2.63, 2.63, 2.63, 3.2, 3.2, 3.2, 3.2], "Mo": [2.6, 2.6, 2.6, 2.6, 2.62]}, "next_atom_beyond_those_A": 4.11, "Voronoi_volume_A3": 13.4}, "nearest_atom_to_that_site_now_A": 2.29, "over_the_lowest_form_eV": {"r²SCAN": 3.38}}, {"form": "G", "antisites": ["Si on Mo, 3.2 Å from the empty site"], "atoms_between_sites": ["Mo"], "element_of_the_empty_site": "Mo", "emptiest_Mo_site_before_it_was_emptied": {"neighbours_A": {"Si": [2.6, 2.6, 2.6, 2.6, 2.6, 2.6, 2.6, 2.6, 2.62, 2.62], "Mo": [3.2, 3.2, 3.2, 3.2]}, "next_atom_beyond_those_A": 4.14, "Voronoi_volume_A3": 13.3}, "nearest_atom_to_that_site_now_A": 1.99, "over_the_lowest_form_eV": {"r²SCAN": 4.78}}, {"form": "H", "antisites": ["Si on Mo, 2.6 Å from the empty site", "Si on Mo, 2.6 Å from the empty site"], "atoms_between_sites": ["Mo"], "element_of_the_empty_site": "Si", "emptiest_Si_site_before_it_was_emptied": {"neighbours_A": {"Si": [2.58, 2.63, 2.63, 2.63, 2.63, 3.2, 3.2, 3.2, 3.2], "Mo": [2.6, 2.6, 2.6, 2.6, 2.62]}, "next_atom_beyond_those_A": 4.11, "Voronoi_volume_A3": 13.4}, "nearest_atom_to_that_site_now_A": 2.28, "over_the_lowest_form_eV": {"r²SCAN": 5.22}}], "main_hops": [{"hop": 1, "between_forms": ["C", "A"], "atoms_that_move_A": [["Si", 1.94], ["Si", 1.9]], "Si_at_the_top": {"neighbours_A": {"Mo": [2.4, 2.47, 2.79, 2.79], "Si": [2.55, 2.55, 2.62, 2.74, 2.74, 2.98, 3.05]}, "next_atom_beyond_those_A": 3.7, "Voronoi_volume_A3": 15.0, "Bader_charge_e": 0.01}, "top": "Its higher end, as no barrier was found between the two.", "top_over_its_two_ends_eV": {"r²SCAN": [0.0, 2.91]}, "top_over_the_lowest_form_eV": {"r²SCAN": 2.91}}, {"hop": 2, "between_forms": ["H", "G"], "atoms_that_move_A": [["Si", 1.85]], "Si_at_the_top": {"neighbours_A": {"Si": [2.39, 2.46, 2.56, 2.6, 2.83, 2.93, 2.97], "Mo": [2.41, 2.78]}, "next_atom_beyond_those_A": 3.01, "Voronoi_volume_A3": 15.1, "Bader_charge_e": -0.02}, "top": "Its higher end, as no barrier was found between the two.", "top_over_its_two_ends_eV": {"r²SCAN": [0.0, 0.44]}, "top_over_the_lowest_form_eV": {"r²SCAN": 5.22}}, {"hop": 3, "between_forms": ["C", "G"], "atoms_that_move_A": [["Mo", 1.94], ["Si", 1.81], ["Si", 1.13]], "Mo_at_the_top": {"neighbours_A": {"Si": [2.36, 2.44, 2.49, 2.56, 2.6]}, "next_atom_beyond_those_A": 2.88, "Voronoi_volume_A3": 16.5, "Bader_charge_e": 0.24}, "top_over_its_two_ends_eV": {"r²SCAN": [3.0, 1.12]}, "top_over_the_lowest_form_eV": {"r²SCAN": 5.9}}], "lowest_route_in_any_direction": {"hops_in_a_repeat": 6, "repeat_A": 3.2, "highest_hop": 3, "migration_barrier_eV": {"r²SCAN": 5.9, "PBEsol": 5.62, "RPBE": 5.33}}}], "at_the_interface": [{"defect": "the Mo vacancy", "searched": {"PET-MAD": {"starts": 792, "forms": 300, "paths": 516}, "r²SCAN": {"forms": 21, "paths": 6, "further_tops_looked_at": 19}}, "forms": [{"form": "A", "emptiest_Mo_site_before_it_was_emptied": {"height_A": 0.2, "neighbours_A": {"N": [2.11, 2.13, 2.22]}, "next_atom_beyond_those_A": 2.47, "Voronoi_volume_A3": 13.2}, "nearest_atom_to_that_site_now_A": 2.08, "over_the_lowest_form_eV": {"r²SCAN": 0.0}}, {"form": "B", "emptiest_Mo_site_before_it_was_emptied": {"height_A": 0.2, "neighbours_A": {"N": [2.11, 2.13, 2.22]}, "next_atom_beyond_those_A": 2.47, "Voronoi_volume_A3": 13.2}, "nearest_atom_to_that_site_now_A": 2.1, "over_the_lowest_form_eV": {"r²SCAN": 0.04}}, {"form": "C", "atoms_between_sites": ["Si"], "element_of_the_empty_site": "Si", "emptiest_Si_site_before_it_was_emptied": {"height_A": 0.32, "neighbours_A": {"N": [1.81, 1.86, 1.87]}, "next_atom_beyond_those_A": 2.48, "Voronoi_volume_A3": 11.9}, "nearest_atom_to_that_site_now_A": 1.99, "host_atoms_well_off_their_sites": 1, "over_the_lowest_form_eV": {"r²SCAN": 0.32}}, {"form": "D", "atoms_between_sites": ["Si"], "element_of_the_empty_site": "Mo", "emptiest_Si_site_before_it_was_emptied": {"height_A": 0.32, "neighbours_A": {"N": [1.81, 1.86, 1.87]}, "next_atom_beyond_those_A": 2.48, "Voronoi_volume_A3": 11.9}, "nearest_atom_to_that_site_now_A": 1.88, "host_atoms_well_off_their_sites": 1, "over_the_lowest_form_eV": {"r²SCAN": 0.64}}, {"form": "E", "emptiest_Mo_site_before_it_was_emptied": {"height_A": 0.2, "neighbours_A": {"N": [2.11, 2.13, 2.22]}, "next_atom_beyond_those_A": 2.47, "Voronoi_volume_A3": 13.2}, "nearest_atom_to_that_site_now_A": 2.11, "host_atoms_well_off_their_sites": 1, "over_the_lowest_form_eV": {"r²SCAN": 0.97}}, {"form": "F", "atoms_between_sites": ["Si"], "element_of_the_empty_site": "Si", "emptiest_Si_site_before_it_was_emptied": {"height_A": -2.06, "neighbours_A": {"Si": [2.53, 2.53, 2.58, 2.64], "Mo": [2.57, 2.57, 2.59, 2.61]}, "next_atom_beyond_those_A": 3.13, "Voronoi_volume_A3": 15.5}, "nearest_atom_to_that_site_now_A": 2.53, "host_atoms_well_off_their_sites": 1, "over_the_lowest_form_eV": {"r²SCAN": 1.0}}, {"form": "G", "emptiest_Mo_site_before_it_was_emptied": {"height_A": 0.2, "neighbours_A": {"N": [2.11, 2.13, 2.22]}, "next_atom_beyond_those_A": 2.47, "Voronoi_volume_A3": 13.2}, "nearest_atom_to_that_site_now_A": 1.66, "host_atoms_well_off_their_sites": 1, "over_the_lowest_form_eV": {"r²SCAN": 1.04}}, {"form": "H", "atoms_between_sites": ["Si"], "element_of_the_empty_site": "Si", "emptiest_Si_site_before_it_was_emptied": {"height_A": -2.0, "neighbours_A": {"Si": [2.54, 2.59, 2.61, 2.64], "Mo": [2.57, 2.61, 2.61, 2.62]}, "next_atom_beyond_those_A": 3.19, "Voronoi_volume_A3": 15.6}, "nearest_atom_to_that_site_now_A": 2.49, "host_atoms_well_off_their_sites": 1, "over_the_lowest_form_eV": {"r²SCAN": 1.17}}], "main_hops": [{"hop": 1, "between_forms": ["A", "B"], "atoms_that_move_A": [["Si", 0.47]], "Si_at_the_top": {"height_A": 0.28, "neighbours_A": {"N": [1.81, 1.82]}, "next_atom_beyond_those_A": 2.22, "Voronoi_volume_A3": 13.7, "Bader_charge_e": 1.76}, "top_over_its_two_ends_eV": {"r²SCAN": [0.04, 0.01]}, "top_over_the_lowest_form_eV": {"r²SCAN": 0.04}}, {"hop": 2, "between_forms": ["A", "G"], "atoms_that_move_A": [["Mo", 1.74]], "Mo_at_the_top": {"height_A": -0.14, "neighbours_A": {"N": [2.19, 2.21], "Si": [2.27]}, "next_atom_beyond_those_A": 2.64, "Voronoi_volume_A3": 15.6, "Bader_charge_e": 0.64}, "top_over_its_two_ends_eV": {"r²SCAN": [1.24, 0.2]}, "top_over_the_lowest_form_eV": {"r²SCAN": 1.24}}, {"hop": 3, "between_forms": ["E", "E"], "atoms_that_move_A": [["Si", 1.49]], "Si_at_the_top": {"height_A": 0.03, "neighbours_A": {"N": [1.65]}, "next_atom_beyond_those_A": 2.27, "Voronoi_volume_A3": 14.3, "Bader_charge_e": 1.19}, "top_over_its_two_ends_eV": {"r²SCAN": [0.39, 0.39]}, "top_over_the_lowest_form_eV": {"r²SCAN": 1.36}}, {"hop": 4, "between_forms": ["E", "B"], "atoms_that_move_A": [["Mo", 2.69], ["Si", 0.82]], "Mo_at_the_top": {"height_A": -0.27, "neighbours_A": {"N": [2.04, 2.46], "Si": [2.28, 2.55, 2.57], "Mo": [2.69]}, "next_atom_beyond_those_A": 2.88, "Voronoi_volume_A3": 14.7, "Bader_charge_e": 0.59, "moment_muB": 0.88}, "top_over_its_two_ends_eV": {"r²SCAN": [0.73, 1.67]}, "top_over_the_lowest_form_eV": {"r²SCAN": 1.7}}], "lowest_route_along_[-111]": {"hops_in_a_repeat": 7, "repeat_A": {"[-111]": 4.54, "the normal to [-111]": 7.84}, "highest_hop": 4, "migration_barrier_eV": {"r²SCAN": 1.7, "PBEsol": 1.97, "RPBE": 1.72}}, "lowest_route_along_the_normal_to_[-111]": {"hops_in_a_repeat": 7, "repeat_A": {"[-111]": 4.54, "the normal to [-111]": 7.84}, "highest_hop": 4, "migration_barrier_eV": {"r²SCAN": 1.7, "PBEsol": 1.97, "RPBE": 1.72}}}], "result": {"in the perfect crystal": {"migration_barrier_eV": {"r²SCAN": 5.9, "PBEsol": 5.62, "RPBE": 5.33}}, "along [-111]": {"migration_barrier_eV": {"r²SCAN": 1.7, "PBEsol": 1.97, "RPBE": 1.72}}, "along the normal to [-111]": {"migration_barrier_eV": {"r²SCAN": 1.7, "PBEsol": 1.97, "RPBE": 1.72}}, "segregation_energy_eV_negative_if_bound": {"r²SCAN": -3.02, "PBEsol": -2.48, "RPBE": -2.78}, "easiest_top_over_the_lowest_state_in_the_perfect_crystal_eV": {"r²SCAN": -1.32, "PBEsol": -0.51, "RPBE": -1.05}, "easiest_direction_less_the_perfect_crystal_eV": {"r²SCAN": -4.2, "PBEsol": -3.66, "RPBE": -3.61}, "agreement": "The methods agree on the sign. In r²SCAN, PBEsol and RPBE the migration barrier is lower along the interface. They span 0.59 eV, or 14% of the largest.", "with_the_segregation_energy_counted": {"about": "That difference plus the segregation energy is the change in the activation energy of the flux that this defect carries, while it's dilute and in equilibrium with the perfect crystal. A strongly bound one soon fills its sites, and then gains less. Another defect may carry more.", "easiest_direction_less_the_perfect_crystal_eV": {"r²SCAN": -7.22, "PBEsol": -6.14, "RPBE": -6.38}, "agreement": "The methods agree on the sign. In r²SCAN, PBEsol and RPBE that flux has a lower activation energy along the interface. They span 1.08 eV, or 15% of the largest."}, "log10_rates": {"about": "The common logarithm of (kT/h) exp(−E/kT), per second, with that migration barrier as E. The prefactor is assumed, and entropies and correlation are left out, so it may be off by a few powers of ten. It's for a defect that is already there.", "at_100_C": {"easiest direction": {"r²SCAN": -10.1, "PBEsol": -13.7, "RPBE": -10.3, "spread": 3.6}, "perfect crystal": {"r²SCAN": -66.8, "PBEsol": -63.0, "RPBE": -59.1, "spread": 7.7}}, "at_400_C": {"easiest direction": {"r²SCAN": 0.4, "PBEsol": -1.6, "RPBE": 0.3, "spread": 2.0}, "perfect crystal": {"r²SCAN": -31.0, "PBEsol": -28.9, "RPBE": -26.8, "spread": 4.2}}}}, "structures": {"of": "the Mo vacancy, at the interface, relaxed in r²SCAN", "cell_A": [[9.0347, 0.0, 0.0], [4.4959, 7.8367, 0.0], [1.022, 0.5919, 23.6454]], "interface_at_z_A": 11.82, "symbols": "Si Si Si Si Si Si Si Si Ti Ti Ti Ti Ti Ti Ti Ti Ti N N N N N N N N N Mo Mo Mo Mo Si Si Si Si Si Si Si Si Si Si Si Si Si Si Si Si Si Si Si Si Si Si Si Si Si Si Si Si Si Si Si Si Si Si Si Si Si Si Si Si N N N N N N N N N Ti Ti Ti Ti Ti Ti Ti Ti Ti N N N N N N N N N Ti Ti Ti Ti Ti Ti Ti Ti Ti N N N N N N N N N Si Si Si Si Mo Mo Mo Mo Mo Mo Mo Mo Mo Mo Mo Mo Mo Mo Mo Mo Mo Mo Mo Mo Mo", "lowest_form_A": [[6.8, 3.04, 22.03], [4.54, 4.38, 22.4], [11.23, 3.02, 22.0], [9.05, 4.55, 21.96], [8.98, 6.95, 22.47], [6.93, 8.21, 21.96], [13.53, 7.01, 22.03], [11.17, 8.22, 22.04], [7.48, 6.09, 19.26], [4.51, 0.9, 19.25], [5.97, 3.5, 19.18], [10.53, 6.09, 19.25], [7.52, 0.87, 19.2], [9.01, 3.48, 19.15], [4.49, 6.07, 19.18], [1.48, 0.88, 19.15], [2.99, 3.49, 19.2], [9.01, 5.1, 20.23], [10.59, 7.89, 20.31], [7.52, 2.63, 20.37], [12.02, 5.24, 20.22], [13.54, 7.84, 20.37], [10.52, 2.62, 20.31], [6.03, 5.24, 20.21], [7.39, 7.9, 20.23], [4.51, 2.61, 20.22], [4.51, 1.83, 22.25], [9.05, 1.76, 21.85], [6.72, 5.64, 22.26], [11.35, 5.63, 22.25], [6.92, 0.5, 0.72], [4.63, 1.79, 0.77], [2.37, 0.52, 0.77], [9.11, 1.78, 0.66], [9.16, 4.38, 0.77], [6.85, 5.7, 0.86], [4.64, 4.42, 0.82], [11.39, 5.72, 0.78], [12.55, 6.37, 3.02], [10.27, 7.66, 3.05], [8.04, 6.36, 3.05], [5.73, 7.66, 3.03], [10.29, 2.43, 3.04], [8.01, 3.72, 3.03], [5.79, 2.44, 3.02], [3.48, 3.72, 3.04], [4.65, 4.38, 5.31], [11.41, 5.67, 5.3], [9.17, 4.38, 5.3], [6.88, 5.68, 5.3], [2.4, 0.46, 5.31], [9.15, 1.75, 5.31], [6.93, 0.47, 5.3], [4.64, 1.75, 5.3], [5.79, 2.41, 7.58], [3.5, 3.68, 7.57], [10.3, 2.39, 7.61], [8.03, 3.7, 7.57], [8.04, 6.31, 7.54], [5.77, 7.63, 7.61], [12.57, 6.33, 7.58], [10.31, 7.63, 7.56], [6.95, 0.46, 9.85], [4.67, 1.67, 9.83], [2.53, 0.34, 9.88], [9.06, 1.8, 10.07], [9.18, 4.34, 9.83], [6.95, 5.63, 9.79], [4.64, 4.36, 9.74], [11.42, 5.63, 9.8], [4.52, 2.82, 12.98], [5.87, 5.16, 13.01], [7.47, 7.88, 13.16], [7.34, 2.75, 13.2], [9.06, 5.4, 13.18], [10.42, 7.74, 13.18], [10.68, 2.74, 13.1], [12.2, 5.16, 12.96], [13.52, 7.69, 13.1], [3.0, 1.74, 14.32], [4.5, 4.37, 14.45], [6.03, 7.01, 14.34], [5.98, 1.65, 14.23], [7.6, 4.47, 14.24], [8.83, 7.1, 14.41], [8.96, 1.81, 14.08], [10.47, 4.41, 14.28], [11.97, 7.02, 14.27], [4.51, 0.93, 15.56], [5.99, 3.51, 15.53], [7.48, 6.1, 15.56], [7.5, 0.9, 15.43], [9.01, 3.51, 15.44], [10.52, 6.12, 15.54], [1.46, 0.91, 15.49], [2.99, 3.52, 15.53], [4.48, 6.12, 15.53], [7.51, 7.85, 16.76], [4.47, 2.62, 16.74], [6.01, 5.28, 16.73], [10.5, 7.85, 16.74], [7.5, 2.63, 16.66], [9.01, 5.27, 16.73], [13.47, 7.86, 16.68], [10.5, 2.67, 16.66], [12.03, 5.24, 16.76], [9.0, 6.99, 17.99], [6.03, 1.75, 17.94], [7.52, 4.36, 17.92], [12.02, 7.0, 17.95], [9.0, 1.76, 17.93], [10.51, 4.36, 17.93], [5.98, 6.99, 17.94], [2.98, 1.77, 17.94], [4.49, 4.36, 17.97], [4.54, 6.12, 12.14], [9.53, 6.69, 12.05], [3.0, 3.5, 12.14], [6.11, 3.48, 12.15], [9.15, 7.03, 0.81], [4.61, 7.03, 0.74], [6.89, 3.09, 0.74], [2.35, 3.09, 0.82], [10.28, 5.05, 3.04], [5.76, 5.04, 3.04], [8.03, 1.13, 3.02], [3.51, 1.12, 3.04], [2.38, 3.06, 5.29], [6.91, 3.06, 5.29], [4.63, 6.99, 5.29], [9.16, 6.99, 5.29], [3.53, 1.08, 7.55], [8.06, 1.1, 7.57], [5.77, 5.02, 7.52], [10.3, 5.0, 7.53], [9.22, 6.92, 9.7], [4.67, 6.91, 9.82], [6.83, 3.09, 9.76], [2.44, 3.06, 9.8], [1.49, 0.9, 12.07]], "top_of_the_easiest_route_A": [[6.8, 3.04, 22.03], [4.54, 4.38, 22.4], [11.23, 3.02, 22.0], [9.05, 4.55, 21.96], [8.98, 6.95, 22.47], [6.93, 8.21, 21.96], [13.53, 7.01, 22.03], [11.17, 8.22, 22.04], [7.48, 6.09, 19.26], [4.51, 0.9, 19.25], [5.97, 3.5, 19.18], [10.53, 6.09, 19.25], [7.52, 0.87, 19.2], [9.01, 3.48, 19.15], [4.49, 6.07, 19.18], [1.48, 0.88, 19.15], [2.99, 3.49, 19.2], [9.01, 5.1, 20.23], [10.59, 7.89, 20.31], [7.52, 2.63, 20.37], [12.02, 5.24, 20.22], [13.54, 7.84, 20.37], [10.52, 2.62, 20.31], [6.03, 5.24, 20.21], [7.39, 7.9, 20.23], [4.51, 2.61, 20.22], [4.51, 1.83, 22.25], [9.05, 1.76, 21.85], [6.72, 5.64, 22.26], [11.35, 5.63, 22.25], [6.91, 0.52, 0.7], [4.62, 1.8, 0.77], [2.35, 0.53, 0.76], [9.1, 1.78, 0.65], [9.15, 4.4, 0.76], [6.84, 5.71, 0.86], [4.63, 4.43, 0.82], [11.38, 5.73, 0.76], [12.53, 6.39, 3.0], [10.24, 7.68, 3.04], [8.01, 6.38, 3.04], [5.71, 7.68, 3.01], [10.26, 2.45, 3.02], [7.99, 3.74, 3.0], [5.76, 2.46, 3.0], [3.46, 3.74, 3.02], [4.62, 4.41, 5.29], [11.38, 5.71, 5.25], [9.14, 4.41, 5.27], [6.85, 5.71, 5.29], [2.37, 0.49, 5.28], [9.12, 1.78, 5.27], [6.89, 0.5, 5.28], [4.6, 1.78, 5.27], [5.73, 2.43, 7.53], [3.46, 3.74, 7.54], [10.26, 2.42, 7.53], [7.94, 3.72, 7.5], [7.98, 6.37, 7.56], [5.72, 7.66, 7.56], [12.52, 6.36, 7.56], [10.25, 7.66, 7.55], [6.89, 0.51, 9.84], [4.58, 1.72, 9.81], [0.05, 1.7, 9.9], [11.4, 0.53, 9.85], [9.27, 4.33, 9.52], [6.82, 5.81, 9.91], [4.58, 4.39, 9.75], [11.36, 5.74, 9.83], [4.49, 2.8, 12.98], [5.85, 5.17, 12.98], [7.66, 7.79, 13.21], [7.36, 2.81, 13.13], [9.0, 5.4, 13.22], [10.38, 7.8, 13.22], [10.72, 2.74, 13.18], [12.18, 5.17, 12.97], [13.54, 7.65, 13.18], [3.02, 1.67, 14.25], [4.5, 4.38, 14.46], [6.1, 7.02, 14.24], [6.03, 1.68, 14.26], [7.55, 4.41, 14.37], [9.01, 6.95, 14.6], [9.07, 1.73, 14.1], [10.49, 4.42, 14.3], [11.93, 7.02, 14.24], [4.53, 0.93, 15.56], [6.0, 3.5, 15.54], [7.47, 6.1, 15.59], [7.53, 0.89, 15.43], [9.02, 3.48, 15.46], [10.56, 6.1, 15.58], [1.5, 0.89, 15.44], [3.0, 3.5, 15.53], [4.5, 6.1, 15.53], [7.49, 7.86, 16.75], [4.51, 2.62, 16.75], [6.03, 5.26, 16.76], [10.53, 7.85, 16.76], [7.51, 2.61, 16.67], [9.02, 5.24, 16.77], [13.52, 7.86, 16.64], [10.53, 2.63, 16.65], [12.01, 5.25, 16.76], [9.02, 6.98, 18.0], [6.04, 1.75, 17.95], [7.51, 4.34, 17.94], [12.04, 7.0, 17.95], [9.02, 1.74, 17.92], [10.53, 4.34, 17.95], [5.98, 6.99, 17.94], [2.98, 1.76, 17.94], [4.5, 4.36, 17.97], [4.51, 6.2, 12.14], [9.03, 7.23, 12.17], [2.94, 3.48, 12.16], [5.97, 3.47, 12.16], [9.14, 7.04, 0.81], [4.59, 7.04, 0.74], [6.88, 3.1, 0.74], [2.34, 3.1, 0.81], [10.25, 5.07, 3.02], [5.73, 5.06, 3.03], [8.01, 1.15, 3.01], [3.49, 1.14, 3.03], [2.35, 3.1, 5.27], [6.86, 3.1, 5.27], [4.6, 7.02, 5.28], [9.12, 7.02, 5.28], [3.48, 1.13, 7.53], [8.0, 1.14, 7.54], [5.74, 5.04, 7.55], [10.26, 5.06, 7.48], [8.25, 4.48, 11.55], [4.57, 6.96, 9.75], [6.79, 3.1, 9.76], [9.11, 6.99, 9.75], [2.4, 3.11, 9.74]]}, "notes_on_the_results": {"doubts": ["For the Mo vacancy, at the interface: the final single point at its highest point along [-111] is magnetic, which lowers it by 0.06 eV in r²SCAN, and it wasn't relaxed in that state.", "For the Mo vacancy, at the interface: the final single point at its highest point along the normal to [-111] is magnetic, which lowers it by 0.06 eV in r²SCAN, and it wasn't relaxed in that state."]}, "run_times": ["search for forms and paths on the learned potential PET-MAD (140 atoms): 12,096 s on 16 vCPUs (AMD EPYC).", "r²SCAN relaxations of forms, paths and saddles in the DFT code, 49 runs (80 to 140 atoms): 181 to 3,831 s each on 8 vCPUs (AMD EPYC, Intel Xeon).", "search for forms and paths on the learned potential PET-MAD, 21 runs (80 to 140 atoms): 6 to 2,833 s each on 8 vCPUs (AMD EPYC, Intel Xeon).", "r²SCAN single point, with a search for lower electronic states, in the DFT code, 12 runs (140 atoms): 434 to 2,113 s each on 16 vCPUs (AMD EPYC, Intel Xeon).", "PBEsol stresses of the perfect crystal, for its lattice, in the DFT code (3 atoms): 20 s on 16 vCPUs (AMD EPYC).", "PBEsol single point, with a search for lower electronic states, in the DFT code, 5 runs (140 to 432 atoms): 23 to 35 s each on one H100.", "RPBE stresses of the perfect crystal, for its lattice, in the DFT code (3 atoms): 19 s on 16 vCPUs (AMD EPYC).", "RPBE single point, with a search for lower electronic states, in the DFT code, 5 runs (140 to 432 atoms): 24 to 43 s each on one H100.", "r²SCAN single point, with a search for lower electronic states, in the DFT code (141 atoms): 39 s on one H200.", "PBEsol single point, with a search for lower electronic states, in the DFT code (141 atoms): 22 s on one H200.", "RPBE single point, with a search for lower electronic states, in the DFT code (141 atoms): 22 s on one H200.", "r²SCAN single point, with a search for lower electronic states, in the DFT code, 12 runs (80 to 81 atoms): 213 to 582 s each on 8 vCPUs (AMD EPYC, Intel Xeon).", "PBEsol single point, with a search for lower electronic states, in the DFT code, 5 runs (80 to 81 atoms): 78 to 259 s each on 8 vCPUs (AMD EPYC, Intel Xeon).", "RPBE single point, with a search for lower electronic states, in the DFT code, 5 runs (80 to 81 atoms): 91 to 250 s each on 8 vCPUs (AMD EPYC).", "r²SCAN relaxation (80 atoms): 47 s on 8 vCPUs (AMD EPYC).", "rev-vdW-DF2 stresses of the perfect crystal, for its lattice, in the DFT code (3 atoms): 36 s on 16 vCPUs (Intel Xeon).", "rev-vdW-DF2 single point, with a search for lower electronic states, in the DFT code, 2 runs (80 to 81 atoms): 110 to 112 s each on 8 vCPUs (AMD EPYC).", "r²SCAN relaxation (431 atoms): 21 s on one H100.", "r²SCAN single point, with a search for lower electronic states, in the DFT code, 2 runs (431 to 432 atoms): 69 to 71 s each on one H100.", "rev-vdW-DF2 single point, with a search for lower electronic states, in the DFT code, 2 runs (431 to 432 atoms): 30 to 34 s each on one H100."]}